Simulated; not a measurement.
{"series": "Core-level shifts of the host's atoms around a guest on a site of Ga next to a vacancy of Ga in crystalline InGaZnO₄, with Ga and Zn ordered in rows", "what_changes": "the guest and the charge, and with them at times the shape or the kind of site", "about": "These values are gathered from the members' own records, and the series may have further members that aren't given here. A pair of members is compared in the methods that have both. The methods disagree on it if two put it in opposite orders, each by more than any stated margin, and it's otherwise too close to tell if one is within that margin. Signs are counted likewise. A percentage is null where the mean size is within the margin. Agreement between methods doesn't show that they're right.", "quantities": [{"quantity": "the O 1s shift of any O that is bonded to H, or else of the defect's own O, or else of the one whose bonds it changes most, or if our count of bonds finds none, of the one within 5.5 Å that has the largest initial-state shift, against its own site in the perfect crystal (or, if it's on none, the mean of the sites), in eV", "methods_and_checks": ["Each is a ΔSCF shift in VASP, with a whole core hole, on r²SCAN's structure in a cell of 168 sites, and is positive for a higher binding energy. A small v is a vacancy. This method missed its lab check: r²SCAN's shifts of hosts' atoms were a mean 56% off those measured for the same bonds at surfaces, at interfaces and in films, mostly too large at charged defects and too small at neutral ones, and its shifts of guests were 89% off. That of Si–H in silicon had the wrong sign, and no metal's line was checked."], "members": [{"member": "Al_Ga–v_Ga(-3)", "note": "The O is on or near a site of its own, 1.7 Å from the nearest part of the defect, and has 1 Al at 1.73 Å and 2 Zn at 1.88 to 2.01 Å.", "r²SCAN": -2.22, "HSE06": -2.3, "PBEsol": -2.14}, {"member": "Si_Ga–v_Ga(-2)", "note": "The O is on or near a site of its own, 1.6 Å from the nearest part of the defect, and has 1 Si at 1.60 Å and 2 Zn at 1.95 to 2.15 Å.", "r²SCAN": -0.72, "HSE06": -0.77, "PBEsol": -0.74}, {"member": "Sn_Ga–v_Ga(-2)", "note": "The O is on or near a site of its own, 2.0 Å from the nearest part of the defect, and has 2 Zn at 1.91 Å and 1 Sn at 1.98 Å.", "r²SCAN": -1.13, "HSE06": -1.16, "PBEsol": -1.11}], "agreement": {"margin": 0.1, "all methods": {"on_each_member's_sign": {"agree": 3, "disagree": 0}, "on_each_pair's_order": {"agree": 3, "disagree": 0}}, "HSE06 against r²SCAN": {"on_each_member's_sign": {"agree": 3, "disagree": 0}, "on_each_pair's_order": {"agree": 3, "disagree": 0}, "mean_difference": -0.0533, "mean_absolute_difference_as_percent_of_the_mean_size": 3.9, "mean_absolute_difference_in_changes_between_members_as_percent_of_their_mean_size": 3.3}, "PBEsol against r²SCAN": {"on_each_member's_sign": {"agree": 3, "disagree": 0}, "on_each_pair's_order": {"agree": 3, "disagree": 0}, "mean_difference": 0.0267, "mean_absolute_difference_as_percent_of_the_mean_size": 2.9, "mean_absolute_difference_in_changes_between_members_as_percent_of_their_mean_size": 6.7}}}]}